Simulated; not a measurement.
{"formula": "Mg2Ir3PdSi4", "space_group": "P-4m2", "property": "plasma frequency and Fermi velocity", "method": {"name": "r²SCAN", "program": "The DFT code and BoltzTraP2 26.3.1", "known_error": "In our tests on 28 metals, its plasma frequencies missed the measured ones by 13% in the median and were mostly too high, most of all in the magnets Fe and FeSn, at 1.7 and 2.6 times the measured."}, "notes": ["BoltzTraP2 interpolated the bands from 315 irreducible k-points. The sums over the Fermi surface are at 300 K, without spin–orbit coupling. The plasma frequency is Drude's, unscreened. All electrons are taken to have one mean free path λ, which isn't calculated. Correlations that make electrons heavier are left out."], "structure": {"cell": {"a": 3.902, "c": 10.341}, "sites": [["Mg", "2g", 0, 0.5, 0.2509], ["Pd", "1a", 0, 0, 0], ["Ir", "1b", 0.5, 0.5, 0], ["Ir", "2g", 0, 0.5, 0.6369], ["Si", "1c", 0.5, 0.5, 0.5], ["Si", "1d", 0, 0, 0.5], ["Si", "2g", 0, 0.5, 0.8642]], "relaxed_in": "r²SCAN", "starting_structure": "a guess, made by putting other elements into a known structure and scaling its cell"}, "values": {"plasma_frequency_eV": 3.94, "rms_fermi_velocity_1e5_m_per_s": 5.15, "resistivity_times_mean_free_path_1e-16_ohm_m2": 17.5, "lowest_plasma_frequency_eV": 2.91, "highest_plasma_frequency_eV": 4.37, "resistivity_times_mean_free_path_along_best_axis_1e-16_ohm_m2": 14.2, "resistivity_times_mean_free_path_along_worst_axis_1e-16_ohm_m2": 32.5}, "ground_state": {"method": "r²SCAN", "program": "dft", "energy_above_hull_meV_per_atom": 67, "magnetic_order": "none"}, "notes_on_the_results": {"notes": ["The plasma frequency is 4.37 eV in the ab plane and 2.91 along c, with a root mean square of 3.94. On their own k-mesh, these sums have 0.35 states per eV and atom at the Fermi level.", "The resistivity times λ is 14.2 × 10⁻¹⁶ Ω m² in the ab plane and 32.5 along c, with a harmonic mean of 17.5."]}, "run_times": {"this_property": ["r²SCAN single point with band energies (10 atoms, 294 k-points, bands at 56 k-points): 18 s on 4 vCPUs (AMD EPYC).", "r²SCAN single point with band energies, 4 runs (10 atoms, 294 k-points): from 8 s (bands at 140 k-points) to 20 s (bands at 320 k-points) on 16 vCPUs (AMD EPYC), summing to 59 s.", "BoltzTraP2, band interpolation and Boltzmann transport, 3 runs (10 atoms, 7 bands): from 4 s (56 irreducible k-points) to 5 s (315 irreducible k-points) on 4 vCPUs (AMD EPYC), summing to 14 s.", "Together these used 18 vCPU-minutes."]}}